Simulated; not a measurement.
{"formula": "Sr2AuF6", "space_group": "Cmce", "property": "Bader charges", "method": {"name": "r²SCAN, with Bader's analysis of the density", "program": "our DFT code", "known_error": "In our tests on over 100 crystals, our DFT code's and VASP's mean charges of an element differed by 0.01 e in the median, and by about 0.3 e at most, in perchlorates, where our DFT code's match a calculation with all the electrons."}, "notes": ["Sites are numbered by element in the order of the structure's list, and are given only where an element's atoms differ by 0.05 e or more.", "A Bader charge is not an oxidation state: in a salt it's usually smaller, and in an alloy it also counts how the atoms share the space.", "Our own script averages the atoms' charges, and gives any maximum of the density on a bond between two like atoms of a non-metal or metalloid to those atoms.", "The values leave out spin–orbit coupling.", "The remaining notes are on the crystal's structure and ground state.", "With spin–orbit coupling a gap in r²SCAN is usually too narrow, so it needn't be nearer the real one than the gap without.", "r²SCAN can choose the wrong magnetic order, or give one to a crystal that really has none."], "caution": "The crystal's structure or ground state is in some doubt; see the notes after the results.", "values": {"mean_charges_e": {"Sr": 1.73, "Au": 1.18, "F": -0.77}, "charges_of_unlike_sites_e": {"F1": -0.86, "F2": -0.73}, "mean_basin_volumes_Å3": {"Sr": 16.4, "Au": 20.2, "F": 15.0}}, "structure": {"cell": {"a": 17.126, "b": 5.802, "c": 5.798}, "sites": [["Sr", "8d", 0.3337, 0, 0], ["Au", "4a", 0, 0, 0], ["F", "8e", 0.25, 0.2428, 0.25], ["F", "16g", 0.0887, 0.1785, 0.821]], "relaxed_in": "r²SCAN", "starting_structure": "a guess, made by putting other elements into another crystal's structure, and relaxing or resizing it with learned potentials"}, "ground_state": {"method": "r²SCAN", "program": "our DFT code", "energy_above_hull_meV_per_atom": 40, "magnetic_order": "antiferromagnetic", "kind_of_order_is_decided_in_this_method": false}, "notes_on_the_results": {"notes": ["The remaining notes are on the crystal's structure and ground state.", "The magnetic order is undecided, since the lowest states are too close to rank with confidence.", "Without a U, the gap in r²SCAN of a compound with moments on an open d shell can be several times too narrow."]}, "run_times": {"this_property": ["Our DFT code, r²SCAN single point with Bader charges (18 atoms, 160 k-points, spin-polarised): 36 s on 16 vCPUs (AMD EPYC)."]}}